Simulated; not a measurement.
{"formula": "IrAs3O9", "space_group": "P-1", "property": "effective masses", "method": {"name": "r²SCAN without spin–orbit coupling or phonons, as the bare bands' conductivity masses, averaged over each edge's carriers at 300 K", "program": "The DFT code and BoltzTraP2 26.3.1"}, "notes": ["A carrier's mass is the harmonic mean over directions.", "The distance to the next band is the least at one k-point, among the states within 0.1 eV of the edge.", "Spin–orbit coupling on its heavy atoms can change the masses markedly.", "Values are capped at 50 mₑ. A heavier mass is only rough, and the interpolation's noise can make it far too light.", "Coordinates of k are in the reciprocal axes of the conventional cell.", "The remaining notes are on the crystal's structure and ground state.", "In our tests on compounds of Rh, Ir, Pd, Pt or Au with oxygen or a halogen, the gap in r²SCAN was typically 30 to 50% narrower than HSE06's, which may itself be too wide.", "With spin–orbit coupling a gap in r²SCAN is usually too narrow, so it needn't be nearer the real one than the gap without."], "caution": "Some of these results are doubtful; see the notes after them.", "values": {"electron_mass_mₑ": 0.69, "electron_masses_by_direction_mₑ": {"at 10° from b": 0.57, "at 10° from [101]": 0.7, "at 32° from a": 0.84}, "electron_density_of_states_mass_mₑ": 0.67, "effective_density_of_conduction_states_at_300_K_per_cm3": 1.4e+19, "conduction_bottom_at": "Γ", "distance_to_the_next_conduction_band_eV": 0.69, "hole_mass_mₑ": 4.5, "hole_masses_by_direction_mₑ": {"at 3° from [011]": 1.7, "at 10° from the normal to the bc plane": 19, "at 22° from [01−1]": "over 50"}, "hole_density_of_states_mass_mₑ": 7.9, "effective_density_of_valence_states_at_300_K_per_cm3": 5.6e+20, "valence_top_at": "zone-boundary point k = (0.5, −0.5, 0.5)", "distance_to_the_next_valence_band_eV": 0.03}, "structure": {"cell": {"a": 5.227, "b": 7.507, "c": 10.478, "alpha": 96.95, "beta": 93.08, "gamma": 92.76}, "sites": [["Ir", "1a", 0, 0, 0], ["Ir", "1g", 0, 0.5, 0.5], ["As", "2i", 0.2212, 0.3113, 0.2286], ["As", "2i", 0.4679, 0.036, 0.8201], ["As", "2i", 0.4982, 0.3387, 0.6356], ["O", "2i", 0.0715, 0.2596, 0.0845], ["O", "2i", 0.079, 0.2932, 0.3651], ["O", "2i", 0.1594, 0.069, 0.8384], ["O", "2i", 0.1834, 0.3643, 0.6313], ["O", "2i", 0.3262, 0.8846, 0.057], ["O", "2i", 0.3374, 0.6485, 0.4953], ["O", "2i", 0.3541, 0.5286, 0.2276], ["O", "2i", 0.4522, 0.8733, 0.3198], ["O", "2i", 0.4988, 0.1891, 0.2342]], "relaxed_in": "r²SCAN", "starting_structure": "a guess, made by putting other elements into another crystal's structure, and relaxing or resizing it with learned potentials"}, "ground_state": {"method": "r²SCAN", "program": "dft", "energy_above_hull_meV_per_atom": 77, "magnetic_order": "none"}, "notes_on_the_results": {"notes": ["Holes, whose edge lies at the zone-boundary point k = (0.5, −0.5, 0.5): 1.69 mₑ at 3° from [011], 18.7 at 10° from the normal to the bc plane and 71 at 22° from [01−1], with a harmonic mean of 4.54. Their density-of-states mass, with all bands and valleys, is 7.88 mₑ. At the edge's own wavevector, the next band lies 0.14 eV lower. Among the states within 0.1 eV of the edge, that vertical distance falls to about 0.03 eV.", "The gap of these bands, 1.39 eV, is well under HSE06's with spin–orbit coupling, 2.41, so their edges may be other states than the real ones, or have other shapes."], "on_the_method": {"known_error": "We have no test on bands as narrow as its holes', whose masses depend strongly on the functional, and whose real carriers often hop as small polarons."}}, "run_times": {"this_property": ["r²SCAN single point with band energies, 5 runs (26 atoms, 24 k-points): from 17 s (bands at 71 k-points) to 33 s (bands at 320 k-points) on 16 vCPUs (AMD EPYC), summing to 2.3 min.", "BoltzTraP2, band interpolation and Boltzmann transport (26 atoms, 6 bands, 591 irreducible k-points): 9 s on 4 vCPUs (AMD EPYC).", "Together these used 37 vCPU-minutes."]}}